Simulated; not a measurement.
{"property": "nucleation of a metal on a surface: a small cluster, flat against heaped", "metal": "Cu", "atoms": 6, "substrate": "monolayer MoS₂", "series": ["Cu clusters on monolayer MoS₂, by the number of atoms", "Clusters of 6 atoms on monolayer MoS₂, by the metal", "Clusters of 6 Cu atoms, by the substrate"], "slab": "It's one free-standing layer. Its cell has 48 atoms.", "method": "Plane-wave PAW DFT, with a dipole correction, a 2×2 k-mesh and 0.03 eV of Gaussian smearing, from which the energies are extrapolated to none. r²SCAN+rVV10 (cutoff 450 eV) chose the structures. PBEsol (420 eV) and rev-vdW-DF2 (420 eV) relaxed those again wherever they give a value, with no wider search. Each of these has its own lattice constant. HSE06+D3(BJ) (420 eV) gives single points on r²SCAN+rVV10's structures. In the DFT code each final energy had a search for lower electronic states with collinear spins, which doesn't try every magnetic order. There is no spin–orbit, zero-point or thermal term, and no vibrations were calculated. The free atom is in each method's lowest state, which needn't be the real atom's.", "search": "The learned potentials PET-MAD-S v1.6.0 and PET-OMat-S v1.0.0 (with D3) and a third one relaxed 490 random, grown and altered starts, and any that split or came within 4.3 Å of its periodic image was dropped. r²SCAN+rVV10 at 450 eV on a 1×1 k-mesh shifted off Γ began to relax 19 of their low structures, and went on with 7, of which 4 had the full settings. A potential also chose some of the relaxations' steps, but every structure here ends on DFT's own forces (at most 0.06 eV/Å, or 0.08 in the other relaxed methods).", "definitions": "A cluster is heaped if an atom sits on top of others, or stands over 1.2 Å above one and clearly further from the slab, so an upright one counts. Any other is called flat, and can be tilted, puckered or even three-dimensional. Either may be a saddle. One under which a bond of the slab has parted counts apart, as reacted. Reactions, alloying and defects weren't searched for. But for their difference, the energies are of the lower of flat and heaped, and a positive binding is a gain.", "known_errors": "This method missed our own marks against measurements. In r²SCAN+rVV10, dimers' binding on metals had a median error of 47% (0.09 eV; always guessing the measured median gives 34%), too strong in 6 of 14, with the right sign in 10 of 11 changes over 0.1 eV. Lone atoms' binding, nearly all on metals, had a median error of 26% (0.53 eV; always guessing the measured median gives 15%), too strong in 21 of 26, with the right sign in 48 of 62 changes over 0.1 eV. Whether the flat cluster of six is the lower gave the observed wetting in 50 of 59 pairs, and wrongly said 'wets' in 9 and 'does not wet' in 0, while guessing that metals alone are wetted gets 50. No nitride, silica or passivated face was among these. A search of twice the effort from another seed, on 25 random pairs of this sort, ended over 0.1 eV lower for 8 of 129 structures and as much higher for 1 (by at most 1.2 eV, or 11% of that one's binding against free atoms). It found 6 forms that the first hadn't, and missed 3. With a denser mesh (and a metal one layer thicker) or a wider sheet, the binding per atom of 12 clusters of four against free atoms moved by at most 0.09 eV (2%). Heaped less flat moved by at most 0.11 eV (10% of its mean size), but for one case whose new search missed the lowest heap, by 2.0 eV.", "energies_eV": {"heaped less flat, for the whole cluster (positive if flat is lower)": {"r²SCAN+rVV10": -0.26, "PBEsol": -0.31, "rev-vdW-DF2": -0.16, "HSE06+D3(BJ)": -0.19}, "binding per atom, against lone adatoms": {"r²SCAN+rVV10": 0.91, "PBEsol": 0.91, "rev-vdW-DF2": 0.95, "HSE06+D3(BJ)": 0.85}, "binding of the last atom, against a lone adatom": {"r²SCAN+rVV10": 1.76, "PBEsol": 1.86, "rev-vdW-DF2": 1.72}, "energy per atom over the bulk metal": {"r²SCAN+rVV10": 1.44, "PBEsol": 1.37, "rev-vdW-DF2": 1.25}, "binding per atom, against free atoms": {"r²SCAN+rVV10": 2.69, "PBEsol": 2.71, "rev-vdW-DF2": 2.35, "HSE06+D3(BJ)": 2.31}, "binding against two clusters, of 4 and 2 atoms": {"r²SCAN+rVV10": 2.44, "PBEsol": 2.44, "rev-vdW-DF2": 2.14, "HSE06+D3(BJ)": 2.23}, "binding against two clusters, of 3 and 3 atoms": {"r²SCAN+rVV10": 2.66, "PBEsol": 2.66, "rev-vdW-DF2": 2.38}}, "agreement_on_the_sign": {"heaped less flat, for the whole cluster (positive if flat is lower)": "all 4 methods agree", "binding per atom, against lone adatoms": "all 4 methods agree"}, "structures_in_r²SCAN+rVV10": {"surface_cell_ang": [[12.69, 0.0], [6.34, 10.99]], "flat": {"shape": "planar", "raised_atoms": 0, "distances_between_neighbours_ang": [2.37, 2.37, 2.37, 2.37, 2.37, 2.37, 2.37, 2.37, 2.37], "each_atom's_nearest_in_the_slab_ang": ["S 2.29", "S 2.29", "S 2.29", "S 2.21", "S 2.21", "S 2.21"], "heights_over_the_clean_slab's_highest_atom_but_H_ang": [2.27, 2.27, 2.27, 2.0, 2.0, 2.0], "largest_move_of_a_slab_atom_but_H_ang": 0.04, "bader_charge_e": 0.77, "atoms'_Hirshfeld_moments_muB": [0.0, 0.0, 0.0, 0.0, 0.0, 0.0], "moment_of_the_cell_muB": 0.0, "highest_filled_and_lowest_empty_level_on_the_mesh_from_the_vacuum_eV": [-5.06, -4.1], "binding_within_the_cluster_lifted_off_and_frozen_eV": 12.24, "binding_of_that_frozen_cluster_to_the_slab_eV": 3.67, "distance_to_its_periodic_image_ang": 8.0, "atoms_from_its_middle_ang": ["Cu 1.19 -0.69 0.14", "Cu -1.19 -0.69 0.14", "Cu 0.00 1.37 0.14", "Cu -2.35 1.36 -0.14", "Cu 2.36 1.36 -0.13", "Cu 0.00 -2.72 -0.14"], "nearest_slab_atoms_ang": ["S -3.18 1.83 -2.14", "S 0.00 -3.67 -2.14", "S 3.17 1.83 -2.13", "S -1.61 -0.93 -2.10", "S 0.00 1.85 -2.10", "S 1.60 -0.93 -2.10"]}, "heaped": {"shape": "three-dimensional", "raised_atoms": 1, "distances_between_neighbours_ang": [2.34, 2.34, 2.36, 2.36, 2.39, 2.4, 2.41, 2.41, 2.53, 2.54], "each_atom's_nearest_in_the_slab_ang": ["S 3.06", "S 2.22", "S 2.25", "S 2.25", "S 2.22", "S 2.35, S 2.46, S 2.47"], "heights_over_the_clean_slab's_highest_atom_but_H_ang": [3.02, 2.07, 1.97, 1.97, 2.07, 1.58], "largest_move_of_a_slab_atom_but_H_ang": 0.06, "bader_charge_e": 0.85, "atoms'_Hirshfeld_moments_muB": [0.0, 0.0, 0.0, 0.0, 0.0, 0.0], "moment_of_the_cell_muB": 0.0, "highest_filled_and_lowest_empty_level_on_the_mesh_from_the_vacuum_eV": [-4.95, -4.18], "binding_within_the_cluster_lifted_off_and_frozen_eV": 12.16, "binding_of_that_frozen_cluster_to_the_slab_eV": 4.0, "distance_to_its_periodic_image_ang": 8.6, "atoms_from_its_middle_ang": ["Cu 0.11 -0.06 0.91", "Cu -0.85 1.87 -0.04", "Cu 1.53 1.48 -0.14", "Cu -0.51 -2.06 -0.15", "Cu -2.04 -0.20 -0.04", "Cu 1.76 -1.02 -0.53"], "nearest_slab_atoms_ang": ["S -2.85 -0.20 -2.11", "S -1.25 2.56 -2.11", "S 1.91 2.53 -2.10", "S -1.24 -2.92 -2.10", "S 0.28 -0.17 -2.15", "S 3.50 -0.21 -2.08", "S 1.93 -2.93 -2.08", "Mo 1.92 -1.11 -3.68"]}}, "states_in_HSE06+D3(BJ)": {"flat": {"moment_of_the_cell_muB": 0.0, "highest_filled_and_lowest_empty_level_on_the_mesh_from_the_vacuum_eV": [-5.07, -3.93]}, "heaped": {"moment_of_the_cell_muB": 0.0, "highest_filled_and_lowest_empty_level_on_the_mesh_from_the_vacuum_eV": [-4.9, -3.97]}, "clean slab": {"band_edges_from_the_vacuum_on_a_3x3_mesh_through_Gamma_eV": [-6.38, -4.23]}, "D3's_part_of_heaped_less_flat_which_can_jump_with_coordination_eV": -0.03}, "lone_adatom": {"binding_against_the_free_atom_eV": {"r²SCAN+rVV10": 1.78, "PBEsol": 1.8, "rev-vdW-DF2": 1.4, "HSE06+D3(BJ)": 1.46}, "in_r²SCAN+rVV10": {"each_atom's_nearest_in_the_slab_ang": ["S 2.23, S 2.23, S 2.23"], "heights_over_the_clean_slab's_highest_atom_but_H_ang": [1.24], "largest_move_of_a_slab_atom_but_H_ang": 0.07, "bader_charge_e": 0.44, "atoms'_Hirshfeld_moments_muB": [0.3], "moment_of_the_cell_muB": 1.0, "highest_filled_and_lowest_empty_level_on_the_mesh_from_the_vacuum_eV": [-4.4, -4.04]}}, "free_atom's_unpaired_electrons": {"r²SCAN+rVV10": 1.0, "PBEsol": 1.0, "rev-vdW-DF2": 1.0, "HSE06+D3(BJ)": 1.0}, "bulk_metal_cohesive_energy_eV": {"r²SCAN+rVV10": 4.14, "PBEsol": 4.08, "rev-vdW-DF2": 3.6}, "clean_slab_in_r²SCAN+rVV10": {"band_edges_from_the_vacuum_on_a_3x3_mesh_through_Gamma_eV": [-6.16, -4.39]}, "other_runs": "Those of the lone adatom, the clean slab and the other references are in this pair's record of two atoms, and each smaller cluster's in its own.", "run_times": ["relaxations with a learned potential, and not DFT, 5 runs (54 atoms): 1 to 25 s each on one shared H100.", "search for a cluster's structures on the learned potential PET-MAD-S v1.6.0 (54 atoms): 266 s on 8 vCPUs (AMD EPYC).", "search for a cluster's structures on the learned potential PET-OMat-S v1.0.0 (54 atoms): 292 s on 8 vCPUs (AMD EPYC).", "r²SCAN+rVV10 points of a first look at a cluster, in the DFT code, 8 runs (54 atoms): 55 to 129 s each on 8 vCPUs (AMD EPYC).", "r²SCAN+rVV10 points of a first look at a cluster (first steps chosen on PET-MAD-S v1.6.0, corrected to them), in the DFT code, 7 runs (54 atoms): 64 to 98 s each on 8 vCPUs (AMD EPYC).", "r²SCAN+rVV10 points of a first look at a cluster (first steps chosen on PET-OMat-S v1.0.0, corrected to them), in the DFT code, 4 runs (54 atoms): 59 to 86 s each on 8 vCPUs (AMD EPYC).", "r²SCAN+rVV10 points that relax a cluster, in the DFT code, 3 runs (54 atoms): 34 to 47 s each on 8 vCPUs (AMD EPYC).", "r²SCAN+rVV10 points that relax a cluster (first steps chosen on PET-MAD-S v1.6.0, corrected to them), in the DFT code, 3 runs (54 atoms): 23 to 138 s each on 8 vCPUs (AMD EPYC).", "r²SCAN+rVV10 points that relax a cluster, with the search for lower states (first steps chosen on PET-MAD-S v1.6.0, corrected to them), in the DFT code, 2 runs (54 atoms): 188 to 217 s each on 16 vCPUs (AMD EPYC).", "r²SCAN+rVV10 points that relax a cluster, with the search for lower states, in the DFT code, 2 runs (54 atoms): 193 to 242 s each on 16 vCPUs (AMD EPYC).", "PBEsol points that relax a cluster, with the search for lower states (first steps chosen on PET-MAD-S v1.6.0, corrected to them), in the DFT code (54 atoms): 73 s on 16 vCPUs (AMD EPYC).", "rev-vdW-DF2 points that relax a cluster, with the search for lower states (first steps chosen on PET-MAD-S v1.6.0, corrected to them), in the DFT code (54 atoms): 99 s on 16 vCPUs (AMD EPYC).", "HSE06+D3(BJ) single point of a cluster on its slab, with the search for lower states, in the DFT code, 2 runs (54 atoms): 35 to 38 s each on one H200.", "r²SCAN+rVV10 single points of a cluster lifted off its slab, with the search for lower states, in the DFT code, 2 runs (6 atoms): 41 to 47 s each on 8 vCPUs (AMD EPYC).", "PBEsol points that relax a cluster, with the search for lower states, in the DFT code (54 atoms): 73 s on 16 vCPUs (AMD EPYC).", "rev-vdW-DF2 points that relax a cluster, with the search for lower states, in the DFT code (54 atoms): 152 s on 16 vCPUs (AMD EPYC)."]}